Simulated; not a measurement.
{"formula": "La5AlSn2", "space_group": "I4/mcm", "property": "orbital make-up of the electronic states", "method": {"name": "r²SCAN, with Löwdin's projections of the states", "program": "our DFT code", "known_error": "In our tests on 61 crystals, our DFT code and VASP agreed within 0.05 eV on a centre and 1 point on a share nine times in ten, but another choice of orbitals often changes a share by 10 to 60% of itself, and typically moves a centre by 0.1 eV, or by 0.3 for an early metal's d and 0.7 for a metal's p."}, "notes": ["Our DFT code projects the states on free atoms' orbitals, made orthogonal by Löwdin's method, and our own script averages over energy, so counts and shares are approximate.", "A shell's centre is the mean energy of the middle 80% of its filled states, over all its element's atoms, and its marks are the means around their 10% and 90% points. Its count includes its share of the bonds, so a formally empty shell has one too.", "Energies are from the Fermi level, and states are counted down to −12 eV, or −17 for La 5d, Al 3p, Sn 5s and Sn 5p. A shell may have gaps between its marks, so its centre is a mean and needn't be a level. Weight in a distant band can pull a mark far out, and the centre too.", "Densities of states are of both spins, and are converged to about 5%, except beside narrow peaks and in dips. Those at the Fermi level are averaged over about 0.1 eV, so beside a steep edge they take in its tail.", "The rest of the states lies in shells that aren't named, such as most elements' outer s, or in no orbital, as between the atoms. Most metals' empty p shells aren't projected on, so their neighbours' counts and shares take in part of that weight.", "The d shell of La is wide enough to take in part of the neighbours' states, so its weight in the filled states and at the Fermi level can be too high.", "The f shell of La is empty in the free atom, so its count is mixed in from other states, and its weight in the filled states and at the Fermi level depends much on the projection.", "These states are calculated without spin–orbit coupling, which would split Sn 5p."], "caution": "The crystal's structure or ground state is in some doubt; see the notes after the results.", "structure": {"cell": {"a": 8.568, "c": 14.2}, "sites": [["La", "4c", 0, 0, 0], ["La", "16l", 0.1727, 0.6727, 0.1535], ["Al", "4a", 0, 0, 0.25], ["Sn", "8h", 0.373, 0.873, 0]], "relaxed_in": "r²SCAN", "starting_structure": "a guess, made by putting other elements into a known structure and scaling its cell"}, "values": {"filled_shells": {"La 5d": {"electrons_per_atom": 2.2, "centre_eV": -1.39, "lower_mark_eV": -4.4, "upper_mark_eV": -0.3}, "La 4f": {"electrons_per_atom": 0.1, "centre_eV": -0.98, "lower_mark_eV": -3.1, "upper_mark_eV": -0.2}, "Al 3p": {"electrons_per_atom": 2.3, "centre_eV": -1.01, "lower_mark_eV": -2.1, "upper_mark_eV": -0.4}, "Sn 5s": {"electrons_per_atom": 1.3, "centre_eV": -7.16, "lower_mark_eV": -8.0, "upper_mark_eV": -5.5}, "Sn 5p": {"electrons_per_atom": 2.8, "centre_eV": -1.9, "lower_mark_eV": -3.2, "upper_mark_eV": -0.7}}, "states_at_the_fermi_level_per_eV_per_atom": 0.73, "mean_states_per_eV_per_atom_in_ranges_from_the_fermi_level": {"−1.5 to 0 eV": 0.99, "−0.3 to 0 eV": 0.62, "0 to 0.3 eV": 0.96, "0 to 1.5 eV": 1.28}, "shares_at_the_fermi_level_percent": {"La 5d": 75, "Al 3p": 7, "La 4f": 7, "Sn 5p": 4, "Sn 5s": 1, "the rest": 6}, "states_at_the_fermi_level_per_eV_per_atom_of_its_element": {"La 5d": 0.88, "La 4f": 0.077, "Al 3p": 0.41, "Sn 5s": 0.016, "Sn 5p": 0.12}}, "ground_state": {"method": "r²SCAN", "program": "our DFT code", "energy_above_hull_meV_per_atom": 58, "magnetic_order": "ferromagnetic", "kind_of_order_is_decided_in_this_method": false}, "notes_on_the_results": {"notes": ["Within 1.5 eV of the Fermi level the density of states, per eV and atom and averaged over about 0.1 eV, is highest (2.17) at the upper end of that range. Within 1.5 eV of the Fermi level it is lowest (0.58) at −0.20 eV.", "The remaining notes are on the crystal's structure and ground state.", "The magnetic order is undecided, since the lowest states are too close to rank with confidence. DFT often gives a metal weak moments that the real one lacks, so this one's may not be real."]}, "run_times": {"this_property": ["Our DFT code, r²SCAN single point with density of states, 2 runs (16 atoms, 5×5×5 k-mesh, 10×10×10 k-mesh for the density of states, spin-polarised): 1.8 to 2.7 min each on 16 vCPUs (AMD EPYC)."]}}